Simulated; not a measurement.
{"material": "amorphous Si₄₁Y₃₇Sc₁₅Al₇ oxide", "family": "silicate, aluminate and oxynitride glasses", "design": {"Al": 7, "Mg": 0, "Sr": 0, "La": 0, "Y": 37, "Sc": 15, "Ta": 0, "Ti": 0, "nitrogen": 0}, "nominal_atomic_percent": {"Si": 15.16, "Y": 13.68, "Sc": 5.54, "Al": 2.59, "O": 63.03}, "method": "One small cell of this glass, which a learned potential quenched from the melt. r²SCAN in the DFT code relaxed the atoms without spin, in a cell whose volume the potential had set, and HSE06 was run on the result. A gap lies between a cell's highest filled and lowest empty levels at Γ, so tail and defect states count. The formation energy is from the elements' crystals and O₂ and N₂ molecules, with no correction. The quench is many orders of magnitude faster than any real melt's, and the glass has no hydrogen or pores, so a deposited film may be denser or lighter. This composition may crystallise or unmix when it is really melted.", "check_against_measurements": "None of these values has been checked against measurements.", "atoms_in_the_cell": {"Al": 2, "O": 51, "Sc": 5, "Si": 12, "Y": 11}, "shows_crystalline_order": false, "formation_energy_ev_per_atom": -3.397, "r2scan_gap_ev": 4.517, "hse06_gap_ev": 5.924, "relaxation": {"converged": true, "steps": 10, "energy_change_ev": -0.14, "largest_force_left_ev_per_angstrom": 0.012}, "structure_from_the_learned_potential": {"cubic_cell_side_angstrom": 10.216, "positions_angstrom": {"Al": [[5.981, 5.01, 0.665], [6.384, 10.11, 7.834]], "O": [[3.515, 3.311, 6.367], [5.223, 9.404, 6.453], [6.228, 3.255, 0.858], [8.276, 1.65, 1.44], [3.148, 8.061, 6.587], [0.137, 8.509, 2.983], [9.967, 7.642, 9.041], [0.8, 1.572, 1.386], [7.427, 6.025, 0.813], [5.087, 9.683, 9.188], [5.583, 5.166, 2.551], [6.758, 3.653, 6.491], [2.712, 3.637, 8.991], [8.493, 5.622, 7.175], [7.676, 9.346, 3.079], [4.462, 5.37, 10.118], [8.489, 9.108, 0.311], [5.845, 6.012, 7.349], [1.898, 2.159, 4.443], [8.813, 5.622, 3.798], [5.442, 8.266, 1.71], [9.706, 0.897, 3.491], [4.15, 0.973, 5.284], [7.132, 4.433, 9.01], [4.122, 3.138, 3.735], [9.749, 3.506, 2.657], [1.131, 5.329, 3.797], [2.9, 9.531, 2.05], [9.08, 2.689, 5.837], [3.092, 0.283, 7.665], [6.999, 0.93, 6.426], [3.007, 1.019, 10.111], [4.491, 8.726, 4.049], [9.244, 9.421, 5.236], [10.043, 0.064, 8.535], [2.065, 9.753, 5.344], [2.783, 3.98, 1.392], [3.514, 6.074, 4.756], [7.064, 7.461, 4.991], [2.508, 8.682, 9.502], [2.995, 7.122, 2.386], [1.194, 2.49, 7.25], [0.285, 7.081, 6.069], [6.958, 2.135, 4.299], [10.165, 5.978, 1.468], [1.587, 5.059, 7.079], [9.613, 3.386, 9.624], [1.898, 5.982, 9.868], [5.334, 0.981, 2.535], [7.042, 0.982, 9.133], [7.825, 8.855, 7.897]], "Sc": [[8.553, 7.738, 6.245], [3.519, 5.14, 3.062], [7.741, 2.618, 9.862], [5.948, 0.109, 4.455], [5.964, 2.937, 2.786]], "Si": [[3.479, 9.969, 9.189], [3.385, 2.408, 5.014], [9.669, 1.946, 2.203], [6.992, 4.938, 7.47], [3.498, 9.755, 6.248], [4.035, 8.446, 2.49], [9.222, 9.513, 3.599], [2.974, 4.784, 10.188], [7.489, 2.359, 5.829], [10.037, 5.117, 2.826], [2.312, 3.658, 7.399], [9.057, 9.071, 9.032]], "Y": [[2.94, 1.531, 2.062], [7.163, 6.939, 2.799], [5.04, 7.155, 5.8], [1.684, 7.167, 7.951], [10.034, 4.811, 5.71], [6.623, 10.082, 0.928], [0.933, 1.784, 9.373], [0.429, 1.001, 5.724], [1.817, 7.602, 4.567], [9.114, 5.55, 9.747], [1.303, 7.859, 1.042]]}}, "structure_relaxed_by_dft": {"cubic_cell_side_angstrom": 10.216, "positions_angstrom": {"Al": [[6.002, 5.014, 0.6], [6.383, 10.115, 7.842]], "O": [[3.513, 3.33, 6.337], [5.197, 9.424, 6.467], [6.181, 3.258, 0.862], [8.24, 1.671, 1.44], [3.127, 8.075, 6.584], [0.181, 8.528, 2.979], [9.952, 7.647, 8.966], [0.761, 1.518, 1.354], [7.459, 6.005, 0.877], [5.084, 9.7, 9.194], [5.548, 5.172, 2.548], [6.762, 3.548, 6.652], [2.729, 3.631, 8.969], [8.442, 5.608, 7.167], [7.708, 9.304, 3.05], [4.461, 5.388, 10.107], [8.59, 9.172, 0.293], [5.761, 5.911, 7.34], [1.871, 2.167, 4.459], [8.816, 5.583, 3.793], [5.466, 8.26, 1.683], [9.68, 0.899, 3.489], [4.124, 0.992, 5.278], [7.114, 4.514, 9.092], [4.082, 3.139, 3.705], [9.778, 3.497, 2.617], [1.144, 5.307, 3.798], [2.947, 9.546, 2.03], [9.068, 2.691, 5.816], [3.075, 0.292, 7.67], [7.026, 0.88, 6.403], [3.001, 1.04, 10.106], [4.533, 8.71, 4.035], [9.269, 9.384, 5.226], [10.052, 0.071, 8.429], [2.059, 9.773, 5.344], [2.779, 3.964, 1.363], [3.536, 6.094, 4.747], [7.079, 7.405, 5.048], [2.504, 8.703, 9.509], [3.031, 7.133, 2.378], [1.192, 2.513, 7.234], [0.283, 7.049, 6.068], [6.901, 2.166, 4.344], [10.194, 5.988, 1.482], [1.628, 5.076, 7.068], [9.583, 3.377, 9.63], [1.896, 5.969, 9.861], [5.332, 0.985, 2.548], [7.075, 0.97, 9.131], [7.81, 8.85, 7.904]], "Sc": [[8.553, 7.722, 6.273], [3.512, 5.149, 3.07], [7.694, 2.636, 9.872], [5.91, 0.178, 4.482], [5.956, 2.954, 2.784]], "Si": [[3.479, 9.99, 9.191], [3.366, 2.425, 4.995], [9.651, 1.936, 2.187], [6.961, 4.916, 7.518], [3.478, 9.767, 6.255], [4.073, 8.461, 2.478], [9.238, 9.501, 3.593], [2.984, 4.774, 10.173], [7.488, 2.34, 5.852], [10.053, 5.109, 2.827], [2.327, 3.662, 7.389], [9.081, 9.092, 8.99]], "Y": [[2.929, 1.55, 2.036], [7.127, 6.904, 2.848], [5.037, 7.165, 5.842], [1.696, 7.167, 7.961], [10.048, 4.812, 5.727], [6.679, 10.061, 0.936], [0.906, 1.795, 9.351], [0.419, 0.993, 5.736], [1.84, 7.607, 4.589], [9.13, 5.561, 9.77], [1.346, 7.886, 1.064]]}}, "run_times": ["a learned potential's quench at 7 K/ps in LAMMPS, 4 melts to a run, 4 runs (398 to 403 atoms): 3,812 to 3,840 s each on 4 vCPUs (AMD EPYC).", "a learned potential's quench of 6 small cells in LAMMPS (81 atoms): 192 s on 4 vCPUs (AMD EPYC).", "r²SCAN relaxation, 6 runs (79 to 81 atoms): 36 to 88 s each on 16 vCPUs (Intel Xeon).", "r²SCAN single point, 6 runs (79 to 81 atoms): 6 to 10 s each on 16 vCPUs (Intel Xeon).", "HSE06 single point, 6 runs (79 to 81 atoms): 19 to 45 s each on 16 vCPUs (Intel Xeon)."]}